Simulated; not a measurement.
{"series": "The ideal strength of fcc Ir in tension along [1 0 0], by pressure", "what_changes": "the hydrostatic pressure", "about": "These values are gathered from the members' own records, and the series may have further members that aren't given here. A pair of members is compared in the methods that have both. The methods disagree on it if two put it in opposite orders, each by more than any stated margin, and it's otherwise too close to tell if one is within that margin. Signs are counted likewise. A percentage is null where the mean size is within the margin. Agreement between methods doesn't show that they're right.", "quantities": [{"quantity": "the peak stress, in GPa", "methods_and_checks": [{"for": ["-2 GPa", "4 GPa", "8 GPa"], "about": "The ideal strength is the first peak of the true stress against the engineering strain, along a path that keeps the cell's periodicity and the symmetry that the load leaves. It is an upper bound for a crystal with no defects, and real ones usually fail far below it. Each functional followed its own path in VASP 6.6.1 (a patched build). Values of this sort haven't been checked against measurements."}, {"for": ["0 GPa"], "about": "The ideal strength is the first peak of the true stress against the engineering strain, along a path that keeps the cell's periodicity and the symmetry that the load leaves. It is an upper bound for a crystal with no defects, and real ones usually fail far below it. Each functional followed its own path in VASP 6.6.1 (a patched build). On the cases calculated so far, the main method missed its check against published measurements, most of them taken from abstracts or at second hand: the limit in tension should be at least the strength of the best whiskers, nanowires and sheets, and was 2.4 times that at the median of 31 axes. But it was over 10% below in 5, mostly fcc metals along [1 1 0], whose measurements are themselves doubtful. Over all, the order was right in 84% of the pairs whose measurements differ by over 30%."}], "members": [{"member": "-2 GPa", "note": "In r²SCAN the path becomes unstable at about 10.7% strain and 40.1 GPa, which is 80% of its highest stress, by a soft phonon at q = (0.5, 1, 0). Beyond that the crystal would leave this path. It may fail there, or turn into a less symmetric form that carries more, which wasn't followed.", "r2SCAN": 50.1, "PBEsol": 51.6, "RPBE": 43.8}, {"member": "0 GPa", "note": "In r²SCAN the path becomes unstable at about 10.9% strain and 41.2 GPa, which is 80% of its highest stress, by a soft phonon at q = (0.5, 1, 0). Beyond that the crystal would leave this path. It may fail there, or turn into a less symmetric form that carries more, which wasn't followed.", "r2SCAN": 51.5, "PBEsol": 53.0, "RPBE": 45.2}, {"member": "4 GPa", "note": "In r²SCAN the path becomes unstable at about 11.1% strain and 43.3 GPa, which is 80% of its highest stress, by a soft phonon at q = (0.5, 1, 0). Beyond that the crystal would leave this path. It may fail there, or turn into a less symmetric form that carries more, which wasn't followed.", "r2SCAN": 54.4, "PBEsol": 56.0, "RPBE": 48.2}, {"member": "8 GPa", "note": "In r²SCAN the path becomes unstable at about 11.3% strain and 45.4 GPa, which is 79% of its highest stress, by a soft phonon at q = (0.5, 1, 0). Beyond that the crystal would leave this path. It may fail there, or turn into a less symmetric form that carries more, which wasn't followed.", "r2SCAN": 57.2, "PBEsol": 59.0, "RPBE": 51.1}], "agreement": {"margin": 0.2, "all methods": {"on_each_member's_sign": {"agree": 4, "disagree": 0}, "on_each_pair's_order": {"agree": 6, "disagree": 0}}, "PBEsol against r2SCAN": {"on_each_member's_sign": {"agree": 4, "disagree": 0}, "on_each_pair's_order": {"agree": 6, "disagree": 0}, "mean_difference": 1.6, "mean_absolute_difference_as_percent_of_the_mean_size": 3.0, "mean_absolute_difference_in_changes_between_members_as_percent_of_their_mean_size": 4.1}, "RPBE against r2SCAN": {"on_each_member's_sign": {"agree": 4, "disagree": 0}, "on_each_pair's_order": {"agree": 6, "disagree": 0}, "mean_difference": -6.22, "mean_absolute_difference_as_percent_of_the_mean_size": 11.7, "mean_absolute_difference_in_changes_between_members_as_percent_of_their_mean_size": 2.9}}}, {"quantity": "the strain at the peak, in per cent", "methods_and_checks": [{"for": ["-2 GPa", "4 GPa", "8 GPa"], "about": "The ideal strength is the first peak of the true stress against the engineering strain, along a path that keeps the cell's periodicity and the symmetry that the load leaves. It is an upper bound for a crystal with no defects, and real ones usually fail far below it. Each functional followed its own path in VASP 6.6.1 (a patched build). Values of this sort haven't been checked against measurements."}, {"for": ["0 GPa"], "about": "The ideal strength is the first peak of the true stress against the engineering strain, along a path that keeps the cell's periodicity and the symmetry that the load leaves. It is an upper bound for a crystal with no defects, and real ones usually fail far below it. Each functional followed its own path in VASP 6.6.1 (a patched build). On the cases calculated so far, the main method missed its check against published measurements, most of them taken from abstracts or at second hand: the limit in tension should be at least the strength of the best whiskers, nanowires and sheets, and was 2.4 times that at the median of 31 axes. But it was over 10% below in 5, mostly fcc metals along [1 1 0], whose measurements are themselves doubtful. Over all, the order was right in 84% of the pairs whose measurements differ by over 30%."}], "members": [{"member": "-2 GPa", "note": "In r²SCAN the path becomes unstable at about 10.7% strain and 40.1 GPa, which is 80% of its highest stress, by a soft phonon at q = (0.5, 1, 0). Beyond that the crystal would leave this path. It may fail there, or turn into a less symmetric form that carries more, which wasn't followed.", "r2SCAN": 22.5, "PBEsol": 25.0, "RPBE": 22.5}, {"member": "0 GPa", "note": "In r²SCAN the path becomes unstable at about 10.9% strain and 41.2 GPa, which is 80% of its highest stress, by a soft phonon at q = (0.5, 1, 0). Beyond that the crystal would leave this path. It may fail there, or turn into a less symmetric form that carries more, which wasn't followed.", "r2SCAN": 22.5, "PBEsol": 25.0, "RPBE": 22.5}, {"member": "4 GPa", "note": "In r²SCAN the path becomes unstable at about 11.1% strain and 43.3 GPa, which is 80% of its highest stress, by a soft phonon at q = (0.5, 1, 0). Beyond that the crystal would leave this path. It may fail there, or turn into a less symmetric form that carries more, which wasn't followed.", "r2SCAN": 25.0, "PBEsol": 27.5, "RPBE": 25.0}, {"member": "8 GPa", "note": "In r²SCAN the path becomes unstable at about 11.3% strain and 45.4 GPa, which is 79% of its highest stress, by a soft phonon at q = (0.5, 1, 0). Beyond that the crystal would leave this path. It may fail there, or turn into a less symmetric form that carries more, which wasn't followed.", "r2SCAN": 25.0, "PBEsol": 27.5, "RPBE": 27.5}], "agreement": {"margin": 2.0, "all methods": {"on_each_member's_sign": {"agree": 4, "disagree": 0}, "on_each_pair's_order": {"agree": 4, "disagree": 0, "too_close_to_tell": 2}}, "PBEsol against r2SCAN": {"on_each_member's_sign": {"agree": 4, "disagree": 0}, "on_each_pair's_order": {"agree": 4, "disagree": 0, "too_close_to_tell": 2}, "mean_difference": 2.5, "mean_absolute_difference_as_percent_of_the_mean_size": 10.5, "mean_absolute_difference_in_changes_between_members_as_percent_of_their_mean_size": null}, "RPBE against r2SCAN": {"on_each_member's_sign": {"agree": 4, "disagree": 0}, "on_each_pair's_order": {"agree": 4, "disagree": 0, "too_close_to_tell": 2}, "mean_difference": 0.625, "mean_absolute_difference_as_percent_of_the_mean_size": 2.6, "mean_absolute_difference_in_changes_between_members_as_percent_of_their_mean_size": null}}}]}